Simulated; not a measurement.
{"material": "Cmcm VB(001) on P6₃/mmc WSe₂(0001)", "family": "metals on semiconductors and insulators", "design": {"substrate": "WSe2", "film": "VB", "fit": 1}, "method": "One abrupt interface between two stoichiometric slabs in vacuum, at 0 K, with the film strained to the substrate. Indices are on the axes of each space group's standard setting. Each crystal was relaxed beforehand in r²SCAN+rVV10 in VASP. The learned potential PET-MAD ranked its faces and endings, and with D3 chose the arrangement, and but for magnetic metals and some other magnets set the film's thinning and inner displacements and each slab's far face, which DFT holds as they are. r²SCAN+rVV10 in our DFT code (PAW, 480 eV, dipole correction) relaxed up to 6 Å on each side of the interface, and the same atoms of each slab alone, for up to three pairs of endings. The values are those of the pair with the highest work of separation less the cost of its two cuts, which is the potential's less what the bare slabs gain in DFT. Band edges are those of the unstrained bulk crystals in HSE06, plus any spin–orbit shift from r²SCAN in VASP, lined up by the atoms' potentials in each slab's middle, and followed to the interface along any field there.", "check_against_measurements": {"summary": "The barriers were compared with published measurements on 249 pairs, whatever face was measured and with a pair's two barriers related by its measured gap, and were 0.45 eV off for electrons and 0.53 for holes (root mean square), with the largest misses on wide gaps. Their differences between two substrates under one metal beat predicting none, though for electrons only narrowly without the gaps of over 5 eV, but those between two metals on one substrate didn't: they were 0.44 eV off against 0.38, though 70% of those measured at 0.2 eV or more had the right sign. The works were compared with those of 62 pairs, mostly from liquid drops on ceramics or glass and then raised by 28% (the median by which the solid metals' calculated surface energies exceed their liquids' measured surface tensions), and were 0.76 J/m² too high on average, most of all on nitrides, SiC and diamond, and their differences were worse than predicting none (1.04 against 0.54 J/m²). The dipole is unchecked. Where two metals' barriers were calculated to differ by 0.65 eV or more, the measured difference was typically a third of that, so a ranking of metals is the calculation's, and may not hold in real contacts. The 25 electron barriers that were calculated at 0.6 eV or less, with 1.5 eV or more for holes, were 0.5 eV too low on average. About a fifth of the library was added after this comparison: most of its magnets, ordered alloys and semimetals, every crystal of over 24 atoms, and those with Pr, Nd or a noble gas. Eleven electron barriers with those metals, seven of them Cr's, were then 0.77 eV off, or 0.43 without Cr on BN, which was 2.2 eV too low. Three more were stopped unfinished.", "properties": {"electron barrier": {"bar": "missed, with an error in a change of substrate of 0.63 eV, against a bar of 0.40 and 1.31 for predicting no change", "least_change_taken_as_resolved": "0.65 eV"}, "hole barrier": {"bar": "missed, with an error in a change of substrate of 0.80 eV, against a bar of 0.40 and 1.71 for predicting no change", "least_change_taken_as_resolved": "0.8 eV"}}, "failed": {"a barrier's change between two metals on one substrate": "an error of 0.44 eV, against a bar of 0.40 and 0.38 for predicting no change", "work of separation": "an error in a change of 1.04 J/m², against a bar of 0.45 and 0.54 for predicting no change"}}, "known_limit": "Against measurements of liquid metals on crystals with a gap, this method's works of separation did worse than predicting no change. They are those of ideal, clean faces, and can be many times the measured ones, above all on diamond, SiC and nitrides.", "warnings": ["Nothing tests how far the two crystals would react in time, or whether this interface could be grown. Other faces, endings or oxygen contents can give very different values."], "caution": "Some of these results are doubtful; see the notes after them.", "substrate": {"formula": "WSe2", "space_group": "P6_3/mmc", "lattice_lengths_A": [3.299, 3.299, 13.083], "face": "(0001)", "cells_in_the_ending": 1, "outer_planes_before_relaxing": "Se, W at 1.7 Å", "on_the_relaxed_bare_face": "each element's outermost atom lies at a depth of 0.0 Å for Se and 1.7 Å for W", "hse06_gap_eV": 1.42, "r2scan_rvv10_gap_without_spin_orbit_coupling_eV": 1.12, "spin_orbit_coupling_included": true, "bare_ionisation_energy_eV": 5.12, "bare_electron_affinity_eV": 3.7}, "film": {"formula": "VB", "space_group": "Cmcm", "lattice_lengths_A": [3.031, 7.999, 2.955], "face": "(001)", "cells_in_the_ending": 1, "outer_planes_before_relaxing": "VB, VB at 1.5 Å, VB at 3.0 Å", "on_the_relaxed_bare_face": "each element's outermost atom lies at a depth of 0.0 Å for B and 0.0 Å for V", "note": "The lattice lengths are the unstrained crystal's, and the bare levels the strained film's.", "bare_work_function_eV": 4.08}, "fit": "6 cells of VB(001) on 8 of WSe₂(0001), with [5-10] along [5-4-10], in 75.4 Å² and 192 atoms; the film is strained by +2.9% and +0.8% in the plane and −0.5% along its normal", "values": {"electron_barrier_eV": 0.39, "hole_barrier_eV": 1.02, "work_of_separation_J_per_m2": 0.98, "shortest_distance_across_A": 2.55, "interface_dipole_eV": -0.02}, "standard_errors": {}, "definitions": {"electron_barrier_eV": "The substrate's conduction edge less the Fermi level.", "hole_barrier_eV": "The Fermi level less the substrate's valence edge.", "work_of_separation_J_per_m2": "The energy to part the interface into two relaxed slabs, with the film still strained.", "shortest_distance_across_A": "The shortest distance between an atom of the substrate and one of the film.", "interface_dipole_eV": "How far joining raises the film's levels against the substrate's, from where a common vacuum level puts them."}, "search": ["the learned potential PET-MAD, with D3's dispersion, relaxed 32 placings, and has a work of separation of 1.31 J/m² for this one", "WSe₂ ends, before relaxing and in one cell of its face, in Se, W at 1.7 Å", "VB ends, before relaxing and in one cell of its face, in VB, VB at 1.5 Å, VB at 3.0 Å"], "other_endings": [], "bonding": "shortest distance across 2.55 Å (V–Se, the film's atom first); contacts within 1.17 times their covalent radii and 0.7 Å of both atoms' shortest: V–Se 9.3 per nm² at 2.55–3.13 Å", "structure": {"cell_A": [[-1.65, 8.572, 0.0], [-8.248, -2.857, 0.0], [0.0, 0.0, 50.4]], "symbols": "Se W Se Se W Se Se W Se Se W Se Se W Se Se W Se Se W Se Se W Se Se W Se Se W Se Se W Se Se W Se Se W Se Se W Se Se W Se Se W Se Se W Se Se W Se Se W Se Se W Se Se W Se Se W Se Se W Se Se W Se Se W Se Se W Se Se W Se Se W Se Se W Se Se W Se Se W Se Se W Se V B V B V B V B V B V B V B V B V B V B V B V B V B V B V B V B V B V B V B V B V B V B V B V B V B V B V B V B V B V B V B V B V B V B V B V B V B V B V B V B V B V B V B V B V B V B V B V B", "substrate_atoms": 96, "positions_from_the_learned_potential_A": [[-4.94, 0.95, 7.32], [-6.59, 1.9, 8.98], [-4.95, 0.95, 10.64], [-6.6, 1.9, 13.96], [-4.95, 0.95, 15.62], [-6.6, 1.9, 17.29], [-4.95, 0.95, 20.5], [-6.6, 1.9, 22.16], [-4.95, 0.95, 23.83], [-8.27, 2.87, 27.01], [-6.6, 1.93, 28.63], [-8.2, 2.91, 30.34], [-6.59, 3.8, 7.32], [-8.24, 4.76, 8.98], [-6.59, 3.8, 10.64], [-8.25, 4.76, 13.96], [-6.6, 3.81, 15.62], [-8.25, 4.76, 17.29], [-6.6, 3.81, 20.5], [-8.25, 4.76, 22.16], [-6.6, 3.81, 23.83], [-0.02, 0.01, 27.04], [-8.23, 4.79, 28.65], [-8.21, -2.84, 30.36], [-1.64, 0.95, 7.32], [-3.3, 1.9, 8.98], [-1.65, 0.95, 10.64], [-3.3, 1.9, 13.96], [-1.65, 0.95, 15.62], [-3.3, 1.9, 17.29], [-1.65, 0.95, 20.5], [-3.3, 1.9, 22.16], [-1.65, 0.95, 23.83], [-4.92, 2.85, 26.99], [-3.31, 1.89, 28.7], [-4.97, 2.83, 30.31], [-3.29, 3.8, 7.32], [-4.95, 4.76, 8.98], [-3.3, 3.8, 10.64], [-4.95, 4.76, 13.96], [-3.3, 3.81, 15.62], [-4.95, 4.76, 17.29], [-3.3, 3.81, 20.5], [-4.95, 4.76, 22.16], [-3.3, 3.81, 23.83], [-6.59, 5.72, 26.98], [-4.95, 4.75, 28.66], [-6.58, 5.74, 30.29], [-4.94, 6.66, 7.32], [-4.95, -0.96, 8.98], [-4.95, 6.66, 10.64], [-4.95, -0.95, 13.96], [-4.95, 6.67, 15.62], [-4.95, -0.95, 17.29], [-4.95, 6.67, 20.5], [-4.95, -0.95, 22.16], [-4.95, 6.67, 23.83], [-6.61, 0.01, 26.98], [-4.95, -0.94, 28.64], [-6.55, 0.06, 30.31], [-6.59, -1.91, 7.32], [-8.24, -0.96, 8.98], [-6.59, -1.91, 10.64], [-8.25, -0.95, 13.96], [-6.6, -1.9, 15.62], [-8.25, -0.95, 17.29], [-6.6, -1.9, 20.5], [-8.25, -0.95, 22.16], [-6.6, -1.9, 23.83], [-1.64, 2.86, 27.06], [-8.22, -0.93, 28.69], [-1.64, 2.84, 30.37], [-8.24, 0.95, 7.32], [-1.65, 4.76, 8.98], [-8.24, 0.95, 10.64], [-1.65, 4.76, 13.96], [-8.25, 0.95, 15.62], [-1.65, 4.76, 17.29], [-8.25, 0.95, 20.5], [-1.65, 4.76, 22.16], [-8.25, 0.95, 23.83], [-3.28, 5.71, 27.05], [-1.63, 4.77, 28.72], [-3.32, 5.66, 30.38], [-1.64, 6.66, 7.32], [-3.3, 7.61, 8.98], [-1.65, 6.66, 10.64], [-3.3, 7.62, 13.96], [-1.65, 6.67, 15.62], [-3.3, 7.62, 17.29], [-1.65, 6.67, 20.5], [-3.3, 7.62, 22.16], [-1.65, 6.67, 23.83], [-3.26, -0.01, 27.02], [-3.29, 7.6, 28.72], [-3.33, -0.04, 30.35], [-1.32, 4.83, 43.07], [-3.28, 3.21, 43.08], [-1.7, 2.52, 41.71], [-8.14, 1.17, 41.64], [-1.37, 4.79, 40.18], [-3.21, 3.26, 40.19], [-1.7, 2.52, 38.72], [-8.11, 1.19, 38.71], [-1.37, 4.79, 37.25], [-3.2, 3.27, 37.25], [-1.7, 2.52, 35.79], [-8.11, 1.19, 35.78], [-1.37, 4.79, 34.27], [-3.17, 3.3, 34.33], [-1.74, 2.5, 32.88], [-8.09, 1.19, 32.94], [-5.45, 3.4, 43.07], [-7.4, 1.78, 43.08], [-5.82, 1.09, 41.71], [-4.01, 2.6, 41.64], [-5.5, 3.36, 40.18], [-7.33, 1.83, 40.19], [-5.82, 1.09, 38.72], [-3.99, 2.62, 38.71], [-5.49, 3.36, 37.25], [-7.32, 1.84, 37.25], [-5.82, 1.09, 35.78], [-3.99, 2.62, 35.78], [-5.49, 3.36, 34.26], [-7.29, 1.85, 34.32], [-5.92, 1.0, 32.81], [-3.92, 2.67, 32.92], [-7.65, -0.41, 43.07], [-1.35, 0.83, 43.08], [-8.02, -2.72, 41.71], [-6.21, -1.21, 41.64], [-7.7, -0.45, 40.18], [-1.28, 0.88, 40.19], [-8.02, -2.72, 38.72], [-6.19, -1.19, 38.71], [-7.69, -0.45, 37.25], [-1.28, 0.88, 37.25], [-8.02, -2.72, 35.79], [-6.18, -1.19, 35.78], [-7.69, -0.46, 34.27], [-1.25, 0.91, 34.34], [-8.09, -2.77, 32.87], [-6.16, -1.2, 32.94], [-3.52, 1.02, 43.07], [-5.47, -0.6, 43.08], [-3.9, -1.29, 41.71], [-2.09, 0.22, 41.64], [-3.57, 0.98, 40.18], [-5.41, -0.55, 40.19], [-3.9, -1.29, 38.72], [-2.06, 0.24, 38.71], [-3.57, 0.98, 37.25], [-5.4, -0.54, 37.25], [-3.9, -1.29, 35.78], [-2.06, 0.24, 35.78], [-3.58, 0.99, 34.25], [-5.38, -0.53, 34.31], [-3.96, -1.34, 32.84], [-2.01, 0.3, 32.93], [-7.37, 5.78, 43.07], [-9.32, 4.16, 43.08], [-7.75, 3.47, 41.71], [-5.94, 4.98, 41.64], [-7.42, 5.74, 40.18], [-9.26, 4.21, 40.19], [-7.75, 3.47, 38.72], [-5.91, 5.0, 38.71], [-7.41, 5.75, 37.25], [-9.25, 4.22, 37.25], [-7.74, 3.47, 35.78], [-5.91, 5.0, 35.78], [-7.42, 5.73, 34.27], [-9.22, 4.24, 34.33], [-7.83, 3.38, 32.84], [-5.85, 5.01, 32.93], [-3.25, 7.21, 43.07], [-5.2, 5.59, 43.08], [-3.62, 4.9, 41.71], [-1.81, 6.41, 41.64], [-3.3, 7.17, 40.18], [-5.13, 5.64, 40.19], [-3.62, 4.9, 38.72], [-1.79, 6.43, 38.71], [-3.29, 7.18, 37.25], [-5.13, 5.65, 37.25], [-3.62, 4.91, 35.79], [-1.79, 6.43, 35.78], [-3.31, 7.18, 34.26], [-5.1, 5.67, 34.33], [-3.65, 4.9, 32.87], [-1.75, 6.47, 32.94]], "relaxed_positions_A": [[-4.94, 0.95, 7.32], [-6.59, 1.9, 8.98], [-4.95, 0.95, 10.64], [-6.6, 1.9, 13.96], [-4.95, 0.95, 15.62], [-6.6, 1.9, 17.29], [-4.95, 0.95, 20.5], [-6.6, 1.9, 22.16], [-4.95, 0.95, 23.83], [-8.29, 2.88, 27.04], [-6.6, 1.93, 28.65], [-8.21, 2.91, 30.38], [-6.59, 3.8, 7.32], [-8.24, 4.76, 8.98], [-6.59, 3.8, 10.64], [-8.25, 4.76, 13.96], [-6.6, 3.81, 15.62], [-8.25, 4.76, 17.29], [-6.6, 3.81, 20.5], [-8.25, 4.76, 22.16], [-6.6, 3.81, 23.83], [-0.03, 0.02, 27.08], [-8.24, 4.79, 28.69], [-8.22, -2.84, 30.4], [-1.64, 0.95, 7.32], [-3.3, 1.9, 8.98], [-1.65, 0.95, 10.64], [-3.3, 1.9, 13.96], [-1.65, 0.95, 15.62], [-3.3, 1.9, 17.29], [-1.65, 0.95, 20.5], [-3.3, 1.9, 22.16], [-1.65, 0.95, 23.83], [-4.92, 2.86, 27.02], [-3.32, 1.88, 28.74], [-4.99, 2.84, 30.36], [-3.29, 3.8, 7.32], [-4.95, 4.76, 8.98], [-3.3, 3.8, 10.64], [-4.95, 4.76, 13.96], [-3.3, 3.81, 15.62], [-4.95, 4.76, 17.29], [-3.3, 3.81, 20.5], [-4.95, 4.76, 22.16], [-3.3, 3.81, 23.83], [-6.59, 5.72, 27.0], [-4.96, 4.76, 28.69], [-6.59, 5.76, 30.34], [-4.94, 6.66, 7.32], [-4.95, -0.96, 8.98], [-4.95, 6.66, 10.64], [-4.95, -0.95, 13.96], [-4.95, 6.67, 15.62], [-4.95, -0.95, 17.29], [-4.95, 6.67, 20.5], [-4.95, -0.95, 22.16], [-4.95, 6.67, 23.83], [-6.62, 0.01, 27.01], [-4.96, -0.94, 28.65], [-6.56, 0.07, 30.35], [-6.59, -1.91, 7.32], [-8.24, -0.96, 8.98], [-6.59, -1.91, 10.64], [-8.25, -0.95, 13.96], [-6.6, -1.9, 15.62], [-8.25, -0.95, 17.29], [-6.6, -1.9, 20.5], [-8.25, -0.95, 22.16], [-6.6, -1.9, 23.83], [-1.66, 2.87, 27.1], [-8.23, -0.92, 28.74], [-1.66, 2.84, 30.42], [-8.24, 0.95, 7.32], [-1.65, 4.76, 8.98], [-8.24, 0.95, 10.64], [-1.65, 4.76, 13.96], [-8.25, 0.95, 15.62], [-1.65, 4.76, 17.29], [-8.25, 0.95, 20.5], [-1.65, 4.76, 22.16], [-8.25, 0.95, 23.83], [-3.28, 5.72, 27.09], [-1.64, 4.77, 28.76], [-3.34, 5.67, 30.43], [-1.64, 6.66, 7.32], [-3.3, 7.61, 8.98], [-1.65, 6.66, 10.64], [-3.3, 7.62, 13.96], [-1.65, 6.67, 15.62], [-3.3, 7.62, 17.29], [-1.65, 6.67, 20.5], [-3.3, 7.62, 22.16], [-1.65, 6.67, 23.83], [-3.27, 0.0, 27.06], [-3.31, 7.61, 28.76], [-3.36, -0.05, 30.41], [-1.31, 4.82, 43.12], [-3.26, 3.2, 43.13], [-1.69, 2.51, 41.75], [-8.13, 1.16, 41.69], [-1.36, 4.78, 40.22], [-3.19, 3.26, 40.23], [-1.69, 2.52, 38.76], [-8.1, 1.18, 38.76], [-1.36, 4.8, 37.28], [-3.2, 3.26, 37.3], [-1.69, 2.51, 35.84], [-8.1, 1.19, 35.82], [-1.37, 4.8, 34.31], [-3.16, 3.3, 34.39], [-1.75, 2.49, 32.95], [-8.09, 1.19, 32.97], [-5.44, 3.4, 43.12], [-7.39, 1.77, 43.13], [-5.81, 1.09, 41.75], [-4.0, 2.59, 41.69], [-5.48, 3.36, 40.22], [-7.32, 1.83, 40.23], [-5.81, 1.09, 38.76], [-3.98, 2.61, 38.76], [-5.48, 3.37, 37.28], [-7.32, 1.83, 37.3], [-5.81, 1.08, 35.82], [-3.98, 2.62, 35.82], [-5.49, 3.35, 34.31], [-7.28, 1.85, 34.37], [-5.92, 0.98, 32.89], [-3.92, 2.67, 32.97], [-7.64, -0.41, 43.12], [-1.34, 0.82, 43.13], [-8.01, -2.72, 41.75], [-6.2, -1.22, 41.69], [-7.68, -0.45, 40.22], [-1.27, 0.87, 40.23], [-8.01, -2.72, 38.76], [-6.18, -1.2, 38.76], [-7.68, -0.44, 37.28], [-1.27, 0.88, 37.3], [-8.02, -2.73, 35.84], [-6.17, -1.2, 35.82], [-7.69, -0.46, 34.32], [-1.24, 0.92, 34.39], [-8.08, -2.77, 32.94], [-6.15, -1.21, 32.98], [-3.51, 1.01, 43.12], [-5.46, -0.61, 43.13], [-3.89, -1.3, 41.75], [-2.08, 0.21, 41.69], [-3.56, 0.97, 40.22], [-5.39, -0.55, 40.23], [-3.89, -1.29, 38.76], [-2.05, 0.23, 38.76], [-3.56, 0.99, 37.28], [-5.39, -0.55, 37.3], [-3.89, -1.3, 35.82], [-2.06, 0.24, 35.83], [-3.57, 0.99, 34.3], [-5.36, -0.53, 34.36], [-3.95, -1.34, 32.92], [-2.0, 0.29, 32.97], [-7.36, 5.78, 43.12], [-9.31, 4.15, 43.13], [-7.74, 3.47, 41.75], [-5.93, 4.97, 41.69], [-7.41, 5.74, 40.22], [-9.24, 4.21, 40.23], [-7.74, 3.47, 38.76], [-5.9, 4.99, 38.76], [-7.4, 5.75, 37.28], [-9.24, 4.21, 37.3], [-7.74, 3.46, 35.83], [-5.9, 5.0, 35.82], [-7.41, 5.73, 34.32], [-9.21, 4.24, 34.38], [-7.83, 3.38, 32.92], [-5.86, 5.01, 32.98], [-3.24, 7.21, 43.12], [-5.19, 5.58, 43.13], [-3.61, 4.9, 41.75], [-1.8, 6.4, 41.69], [-3.28, 7.17, 40.22], [-5.12, 5.64, 40.23], [-3.61, 4.9, 38.76], [-1.78, 6.42, 38.76], [-3.28, 7.18, 37.28], [-5.12, 5.64, 37.3], [-3.62, 4.89, 35.83], [-1.78, 6.43, 35.83], [-3.29, 7.18, 34.31], [-5.09, 5.67, 34.38], [-3.65, 4.89, 32.94], [-1.74, 6.46, 32.97]], "largest_force_eV_per_A": 0.023}, "notes_on_the_results": {"warnings": ["The joined cell has rearranged, moving an atom of Se in WSe₂ by 1.9 Å, and another search could end elsewhere.", "Alone, the slab of WSe₂ has rearranged, moving an atom of Se by 1.9 Å, much as in the joined cell. Its bare levels are that slab's, and the work is measured against it."]}, "run_times": ["structure search with the learned potential PET-MAD and D3 (192 atoms): 204 s on 16 vCPUs (AMD EPYC).", "r²SCAN+rVV10 potentials and edges of a bulk crystal in our DFT code (6 atoms): 6 s on 16 vCPUs (AMD EPYC).", "HSE06 band edges of a bulk crystal in our DFT code (6 atoms): 15 s on 16 vCPUs (AMD EPYC).", "r²SCAN+rVV10 relaxation of a slab in our DFT code, 3 runs (96 to 192 atoms): 69 to 1,013 s each on 16 vCPUs (Intel Xeon).", "r²SCAN+rVV10 single point of a slab in our DFT code (192 atoms): 290 s on 60 vCPUs (Intel Xeon).", "r²SCAN+rVV10 single point of a slab in our DFT code, 2 runs (96 atoms): 87 to 256 s each on 16 vCPUs (Intel Xeon)."]}